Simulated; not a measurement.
{"subject": "Segregation of Bi to the Σ13 (320)[001] symmetric tilt boundary of Cu (fcc)", "series": ["Guests at the Σ13 (320)[001] symmetric tilt boundary of Cu (fcc), in which the guest changes", "Bi at the grain boundaries of Cu (fcc), in which the boundary changes", "Bi at the Σ13 (320)[001] symmetric tilt boundary of fcc metals, in which the host changes"], "method": "Plane-wave PAW r²SCAN, at a cutoff of 450 eV, with no spin–orbit coupling, zero-point energy or entropy. The periodic cell has 150 sites and one guest for every 0.69 nm² of the boundary, 8.4 Å from its images. Its size is fixed, and its second boundary, whose atoms are held, is 12.6 Å away. The learned potential PET-MAD proposed forms at the boundary from 23 starts. r²SCAN relaxed 7 of those forms, mostly the likeliest to be lowest. The perfect crystal, in a cell of 108 sites, was searched likewise. The starts had the guest both on sites and in holes, and an atom that it replaces goes to the perfect crystal. A guest beside a vacancy wasn't tried, and a large one may lie lower there. Relaxations ran to 0.015 eV/Å, looser than the program's default, on 6 k-points with a Gaussian smearing of 0.25 eV. Each energy is a single point on 35 k-points, at a smearing of 0.15 eV, with a search for lower electronic states, extrapolated to no smearing. In those the program solves a few k-points and interpolates to the rest, which isn't its default, and the search's trials take a coarser mesh. The other cells' meshes are about as dense. The other methods are such single points on r²SCAN's lowest structures, scaled to their own volume of Cu: PBEsol (360 eV, lengths × 0.9964) and RPBE (360 eV, lengths × 1.0269). Neighbours are an element's atoms up to 1.25 times as far as its nearest. A segregation energy is a form's energy less that of the guest's lowest form in the perfect crystal, so a negative one means that the boundary binds it. Whether the guest would dissolve or precipitate isn't tested.", "known_errors": "In our tests on 14 cases in metals, twice the area moved the lowest segregation energy by 0.04 eV on average (6% of the mean size, and at most 0.20 eV), and the change in the work of separation by 0.05 eV on average (5% of the mean size, and at most 0.39 eV). Harder searches on other potentials found a form over 0.05 eV lower, in the bulk or at the boundary, in none of 40 random cases, and on the faces in 1 of 40.", "lab_check": "This sort missed its lab check, of segregation energies in metals. Differences between guests' enthalpies in one metal were off by 0.43 eV, or 139% of their measured size. The median of three of our higher-energy boundaries stood for a polycrystal. Ours is the lowest site's energy at 0 K, while a measurement is made hot, and averages over many sites.", "clean_boundary": {"method": "r²SCAN", "crystal": "fcc", "sigma": 13, "disorientation_deg": 22.62, "energy_J_m2": 0.842, "excess_volume_A": 0.23, "work_of_separation_J_m2": 3.01, "roomiest_hole_radius_A": 1.97, "roomiest_hole_radius_in_the_bulk_A": 1.79, "repeat_in_coincidence_cells": 1, "found_by": "A search of 3,648 trials on interatomic potentials, ranked by the learned PET-MAD, varied the grains' slide, the boundary's number of atoms and its repeat, at the crystal's composition. r²SCAN relaxed the lowest candidates, and this is the lowest of those that ended soundly, or the simplest that ties with it. Another form lies within 3% of its energy."}, "in_the_perfect_crystal": [{"form": "in place of Cu", "r²SCAN": {"site_without_the_guest": {"neighbours": "12 Cu at a mean 2.53 Å", "Voronoi_volume_A3": 11.4}, "guest_to_neighbours_A": {"Cu": [2.67, 2.67, 2.67, 2.67, 2.67, 2.67, 2.67, 2.67, 2.67, 2.67, 2.67, 2.67]}, "guest_Voronoi_volume_A3": 13.4, "largest_move_of_the_host_A": 0.14, "guest_Bader_charge_e": 0.14}}], "at_the_boundary": [{"form": "in place of Cu, on the plane (the roomiest site)", "such_places_per_nm2": 4.34, "r²SCAN": {"site_without_the_guest": {"neighbours": "13 Cu at a mean 2.68 Å", "Voronoi_volume_A3": 13.4}, "guest_to_neighbours_A": {"Cu": [2.75, 2.75, 2.77, 2.77, 2.77, 2.77, 2.8, 2.8, 2.8, 2.8, 2.87, 2.93, 2.93]}, "guest_Voronoi_volume_A3": 15.6, "largest_move_of_the_host_A": 0.21, "guest_Bader_charge_e": 0.18, "segregation_energy_eV": -1.47}}, {"form": "in place of Cu, 2.7 Å from the plane", "such_places_per_nm2": 8.68, "r²SCAN": {"site_without_the_guest": {"neighbours": "12 Cu at a mean 2.55 Å", "Voronoi_volume_A3": 11.8}, "guest_off_that_site_A": 0.52, "guest_to_neighbours_A": {"Cu": [2.7, 2.72, 2.72, 2.77, 2.78, 2.81, 2.82, 2.82, 2.82, 2.82, 2.88, 2.9, 2.97]}, "guest_Voronoi_volume_A3": 15.6, "largest_move_of_the_host_A": 1.18, "guest_Bader_charge_e": 0.18, "segregation_energy_eV": -1.17}}, {"form": "in place of Cu, 1.7 Å from the plane", "such_places_per_nm2": 8.68, "r²SCAN": {"site_without_the_guest": {"neighbours": "11 Cu at a mean 2.56 Å", "Voronoi_volume_A3": 12.5}, "guest_off_that_site_A": 0.48, "guest_to_neighbours_A": {"Cu": [2.56, 2.56, 2.58, 2.69, 2.69, 2.78, 2.78, 2.9, 3.06, 3.06, 3.1, 3.11, 3.16]}, "guest_Voronoi_volume_A3": 15.3, "largest_move_of_the_host_A": 0.33, "guest_Bader_charge_e": 0.22, "segregation_energy_eV": -0.91}}, {"form": "in place of Cu, 1.3 Å from the plane", "such_places_per_nm2": 8.68, "r²SCAN": {"site_without_the_guest": {"neighbours": "12 Cu at a mean 2.56 Å", "Voronoi_volume_A3": 11.8}, "guest_to_neighbours_A": {"Cu": [2.59, 2.65, 2.67, 2.67, 2.7, 2.7, 2.78, 2.78, 2.79, 2.82, 2.82, 2.87]}, "guest_Voronoi_volume_A3": 14.5, "largest_move_of_the_host_A": 0.37, "guest_Bader_charge_e": 0.13, "segregation_energy_eV": -0.61}}, {"form": "on a site of Cu, whose atom it has pushed into a hole, 1.3 Å from the plane", "such_places_per_nm2": 8.68, "r²SCAN": {"site_without_the_guest": {"neighbours": "12 Cu at a mean 2.56 Å", "Voronoi_volume_A3": 11.8}, "guest_to_neighbours_A": {"Cu": [2.68, 2.68, 2.68, 2.69, 2.71, 2.71, 2.8, 2.8, 2.81, 2.81, 2.86, 2.89, 2.89]}, "guest_Voronoi_volume_A3": 14.6, "largest_move_of_the_host_but_for_the_pushed_atom_A": 0.64, "guest_Bader_charge_e": 0.17, "segregation_energy_eV": -0.5}}, {"form": "in place of Cu, 1.1 Å from the plane (the tightest site)", "such_places_per_nm2": 8.68, "r²SCAN": {"site_without_the_guest": {"neighbours": "10 Cu at a mean 2.46 Å", "Voronoi_volume_A3": 11.3}, "guest_to_neighbours_A": {"Cu": [2.45, 2.57, 2.57, 2.62, 2.64, 2.7, 2.7, 2.75, 2.75, 2.88]}, "guest_Voronoi_volume_A3": 14.6, "largest_move_of_the_host_A": 0.45, "guest_Bader_charge_e": 0.16, "segregation_energy_eV": -0.31}}], "lowest_form": {"segregation_energy_eV": {"r²SCAN": -1.47, "PBEsol": -1.47, "RPBE": -1.26}, "agreement": "The methods agree on the sign. In r²SCAN, PBEsol and RPBE the boundary binds the guest. They span 0.21 eV, or 14% of the largest."}, "cohesion": {"method": "The cell is parted at the weakest cut that was found for the clean boundary (others may be as weak) by 13 Å of vacuum, with a dipole correction, and relaxed. The change in the work of separation is the guest's energy on the faces less that in its lowest form at the boundary (Rice and Wang's measure), so a positive one strengthens it and a negative one embrittles it. This is ideal brittle parting, with no plasticity, and it matters only as far as the guest gathers there. r²SCAN relaxed 4 of the potential's forms on the faces.", "lab_check": "This sort passed its lab check, of the sign of a guest's effect on cohesion in metals. Most of those measurements are loose, and the size of the change is unchecked.", "with_the_guest_in_its_lowest_form_on_or_just_under_either_face": {"form": "added, 1.0 Å beyond the outermost plane of a face", "r²SCAN": {"guest_to_neighbours_A": {"Cu": [2.72, 2.72, 2.72, 2.78, 2.78, 2.9]}, "largest_move_of_the_host_A": 0.06, "guest_Bader_charge_e": 0.04, "change_in_work_function_eV": -0.01, "segregation_energy_eV": -3.29}, "change_in_work_of_separation_eV_per_guest": {"r²SCAN": -1.82, "PBEsol": -1.63, "RPBE": -1.39}, "at_this_coverage": {"r²SCAN": {"J_m2": -0.42, "percent_of_the_clean_work": -14.0}}, "agreement": "The methods agree on the sign. In r²SCAN, PBEsol and RPBE it lowers the work of separation of the boundary. They span 0.43 eV, or 24% of the largest."}, "with_the_guest_left_where_that_cut_finds_it": {"form": "in place of Cu, 0.2 Å beyond the outermost plane of a face", "r²SCAN": {"site_without_the_guest": {"neighbours": "7 Cu at a mean 2.48 Å"}, "guest_off_that_site_A": 0.67, "guest_to_neighbours_A": {"Cu": [2.71, 2.72, 2.82, 2.83, 2.84, 2.84, 3.09]}, "largest_move_of_the_host_A": 0.17, "guest_Bader_charge_e": 0.12, "change_in_work_function_eV": -0.11, "segregation_energy_eV": -3.01}, "change_in_work_of_separation_eV_per_guest": {"r²SCAN": -1.54, "PBEsol": -1.41, "RPBE": -1.15}, "at_this_coverage": {"r²SCAN": {"J_m2": -0.36, "percent_of_the_clean_work": -11.9}}, "agreement": "The methods agree on the sign. In r²SCAN, PBEsol and RPBE it lowers the work of this parting, which isn't the easiest. They span 0.39 eV, or 25% of the largest."}}, "structure": {"about": "The lowest form at the boundary, relaxed in r²SCAN, in Å, from the guest outwards. The boundary is normal to z.", "cell": [[5.363, 6.446, 0.0], [-5.363, 6.446, 0.0], [0.0, 0.0, 25.242]], "atoms": "Bi 0.00 0.00 0.00; Cu 0.00 -2.49 1.17; Cu 0.00 -2.49 -1.18; Cu -1.84 1.57 -1.35; Cu 1.84 1.58 1.35; Cu 1.84 1.58 -1.35; Cu -1.84 1.58 1.35; Cu 1.81 -0.92 1.93; Cu 1.81 -0.92 -1.93; Cu -1.81 -0.92 1.93; Cu -1.81 -0.92 -1.93; Cu 0.00 2.87 0.00; Cu 0.00 0.57 2.88; Cu 0.00 0.57 -2.88; Cu 3.58 0.02 0.00; Cu -3.59 0.02 0.00; Cu 0.00 3.04 2.47; Cu 0.00 3.04 -2.47; Cu 0.00 -1.90 3.49; Cu 0.00 -1.90 -3.49; Cu 1.78 -3.76 0.00; Cu -1.78 -3.76 0.00; Cu 3.60 0.53 2.77; Cu 3.60 0.53 -2.77; Cu -3.60 0.53 -2.77; Cu -3.60 0.53 2.77; Cu 1.79 -3.43 2.49; Cu -1.79 -3.43 2.49; Cu 1.79 -3.43 -2.49; Cu -1.79 -3.43 -2.49; Cu 1.82 4.07 1.14; Cu -1.82 4.07 1.14; Cu 1.82 4.07 -1.14; Cu -1.82 4.07 -1.14; Cu 1.79 2.03 3.87; Cu -1.79 2.03 3.87; Cu -1.79 2.03 -3.87; Cu 1.79 2.03 -3.87; Cu 1.80 -0.42 4.37; Cu -1.80 -0.42 4.37; Cu 1.80 -0.42 -4.37; Cu -1.80 -0.42 -4.37; Cu 0.00 -4.96 1.28; Cu 0.00 -4.96 -1.28; Cu 3.59 -1.91 3.47; Cu 3.59 -1.91 -3.47; Cu -3.59 -1.91 3.47; Cu -3.59 -1.91 -3.48; Cu 0.00 1.05 5.33; Cu 0.00 1.05 -5.34; Cu 0.00 5.53 1.75; Cu 0.00 5.53 -1.75; Cu 0.00 -4.42 -3.85; Cu 0.00 -4.42 3.85; Cu 1.79 -2.90 4.92; Cu 1.79 -2.90 -4.92; Cu -1.79 -2.90 4.92; Cu -1.79 -2.90 -4.92; Cu 0.00 3.53 4.92; Cu 0.00 3.53 -4.92; Cu 0.00 -1.40 5.90; Cu 0.00 -1.40 -5.90; Cu 3.59 1.05 5.30; Cu 3.59 1.05 -5.30; Cu -3.59 1.05 5.30; Cu -3.59 1.05 -5.30; Cu 1.80 0.07 6.80; Cu 3.58 -1.41 5.89; Cu -1.80 0.07 6.80; Cu -3.58 -1.41 5.89; Cu 3.58 -1.41 -5.89; Cu 1.80 0.07 -6.80; Cu -1.80 0.07 -6.80; Cu -3.59 -1.41 -5.89; Cu 1.79 2.55 6.35; Cu -1.79 2.55 6.35; Cu -1.79 2.55 -6.35; Cu 1.79 2.55 -6.35; Cu 0.00 6.02 4.32; Cu 0.00 6.02 -4.32; Cu 0.00 -3.89 6.34; Cu 0.00 -3.89 -6.34; Cu 0.00 1.57 7.77; Cu 0.00 1.57 -7.77; Cu 1.79 -2.38 7.39; Cu -1.79 -2.38 7.39; Cu 1.79 -2.38 -7.39; Cu -1.79 -2.38 -7.39; Cu 0.00 -0.91 8.36; Cu 0.00 -0.91 -8.36; Cu 0.00 4.06 7.39; Cu 0.00 4.06 -7.39; Cu 3.58 1.57 7.76; Cu 3.58 1.57 -7.76; Cu -3.58 1.57 7.76; Cu -3.58 1.57 -7.76; Cu 3.58 -0.92 8.36; Cu -3.58 -0.92 8.36; Cu 3.58 -0.92 -8.36; Cu -3.58 -0.92 -8.36; Cu 0.00 -6.38 6.79; Cu 0.00 -6.38 -6.79; Cu 1.79 0.56 9.20; Cu -1.79 0.56 9.20; Cu 1.79 0.56 -9.20; Cu -1.79 0.56 -9.20; Cu 0.00 -3.36 8.82; Cu 0.00 -3.36 -8.82; Cu 1.79 3.08 8.82; Cu -1.79 3.09 8.82; Cu -1.79 3.08 -8.83; Cu 1.79 3.08 -8.83; Cu 1.79 -1.86 9.92; Cu -1.79 -1.86 9.92; Cu 1.79 -1.86 -9.92; Cu -1.79 -1.86 -9.92; Cu 0.00 2.09 10.18; Cu 0.00 2.09 -10.18; Cu 0.00 -0.43 10.88; Cu 0.00 -0.43 -10.89; Cu 0.00 -5.89 9.19; Cu 0.00 -5.89 -9.20; Cu 0.00 4.58 9.92; Cu 0.00 4.58 -9.92; Cu 3.58 2.09 10.18; Cu -3.58 2.09 10.18; Cu -3.58 2.09 -10.18; Cu 3.58 2.09 -10.18; Cu 3.57 -0.43 10.88; Cu -3.58 -0.43 10.88; Cu 3.57 -0.43 -10.89; Cu -3.58 -0.43 -10.89; Cu 1.79 1.07 11.49; Cu -1.79 1.07 11.49; Cu 1.79 1.07 -11.49; Cu -1.79 1.07 -11.49; Cu 0.00 -2.85 11.35; Cu 0.00 -2.85 -11.35; Cu 1.79 3.59 11.35; Cu -1.79 3.59 11.35; Cu 1.79 3.59 -11.35; Cu -1.79 3.59 -11.35; Cu 0.00 -5.38 11.49; Cu 0.00 -5.38 -11.49; Cu 1.79 -1.36 12.62; Cu -1.79 -1.36 12.62; Cu 0.00 2.41 12.62; Cu 1.79 -4.04 12.62; Cu -1.79 -4.04 12.62; Cu 0.00 5.09 12.62"}, "run_times": ["relaxations with the learned potential PET-MAD, which propose the guest's sites, 3 runs (108 to 150 atoms): 131 to 247 s each on 16 vCPUs (AMD EPYC, Intel Xeon).", "r²SCAN relaxation, 4 runs (108 to 109 atoms): 86 to 332 s each on 8 vCPUs (AMD EPYC).", "r²SCAN single point, with a search for lower electronic states, in the DFT code, 10 runs (108 to 151 atoms): 354 to 4,889 s each on 16 vCPUs (AMD EPYC, Intel Xeon).", "PBEsol stresses of the perfect crystal, for its lattice, in the DFT code (1 atoms): 4 s on 16 vCPUs (AMD EPYC).", "PBEsol single point, with a search for lower electronic states, in the DFT code, 2 runs (108 atoms): 314 to 319 s each on 8 vCPUs (AMD EPYC).", "RPBE stresses of the perfect crystal, for its lattice, in the DFT code (1 atoms): 5 s on 16 vCPUs (AMD EPYC).", "RPBE single point, with a search for lower electronic states, in the DFT code, 2 runs (108 atoms): 337 to 466 s each on 8 vCPUs (AMD EPYC).", "r²SCAN relaxation, 12 runs (150 to 151 atoms): 123 to 660 s each on 16 vCPUs (AMD EPYC, Intel Xeon).", "PBEsol single point, with a search for lower electronic states, in the DFT code, 3 runs (150 to 151 atoms): 23 to 30 s each on one H100.", "PBEsol single point, with a search for lower electronic states, in the DFT code, 2 runs (150 atoms): 21 to 34 s each on one H200.", "RPBE single point, with a search for lower electronic states, in the DFT code, 3 runs (150 to 151 atoms): 25 to 30 s each on one H100.", "RPBE single point, with a search for lower electronic states, in the DFT code, 2 runs (150 atoms): 21 to 28 s each on one H200.", "r²SCAN relaxation (150 atoms): 16 s on one H200.", "r²SCAN relaxation, 5 runs (150 to 151 atoms): 12 to 19 s each on one H100.", "r²SCAN single point, with a search for lower electronic states, in the DFT code, 3 runs (150 to 151 atoms): 60 to 67 s each on one H100."]}